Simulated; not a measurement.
{"series": "Thermal ALD on TiSi(210) with Si3H8", "what_changes": "the metal's precursor", "about": "These values are gathered from the members' own records, and the series may have further members that aren't given here. A pair of members is compared in the methods that have both. The methods disagree on it if two put it in opposite orders, each by more than any stated margin, and it's otherwise too close to tell if one is within that margin. Signs are counted likewise. A percentage is null where the mean size is within the margin. Agreement between methods doesn't show that they're right.", "quantities": [{"quantity": "the lowest temperature at which the precursor by itself goes on depositing its metal, or a carbide, nitride, oxide or phosphide of it, in K", "methods_and_checks": ["Our own mean-field simulations of thermal ALD on one face of the film, every 25 °C from 50 to 650 °C, with rate constants from plane-wave DFT: rev-vdW-DF2's structures and vibrations, and each functional's single points. Doses are 10 Pa of the precursor for 2 s and 100 Pa of each co-reactant for 10 s. optB88-vdW is close kin to rev-vdW-DF2, and RPBE has no dispersion, which can give a molecule a false barrier to landing. The model has only the film's own surface and buries free carbon only where a quantity says so, so it can miss the decomposition that ends a real window. It assumes that by-products never return, so that an uphill cycle can run, that a dose of Si or B limits itself, and that just one layer of a compound film can react in a cycle, and mixes freely. It also assumes that H and a co-reactant's own species don't crowd the precursor's, though in DFT's layers they do. Many windows rest on that, so a note gives rev-vdW-DF2's value with shared crowding where it differs. Each cycle has its own list of steps, whose choice can change a carbon-bearing precursor's growth hundreds of times, and decide whether there is any. A full layer can jam, since a step's products need their whole size in it, which can give a false lack of growth. Growth can be very sensitive to those sizes: making one residue 7% smaller cut one cycle's a hundredfold, and giving fragments that differ only in H their own sizes, in place of one, moved some onsets by over 200 K, in several functionals alike. Growth counts as the film's where it's near its composition, the precursor doesn't go on depositing with its residues, and no one foreign solid stays favoured, with over one atom a nm² of its foreign elements on the face, through all the doses (in unlimited growth, the precursor's) of the last cycle, or of most of the last ones where they swing. One usually is after some dose, so a real film may be impure. Growth doesn't count as self-limited where a longer dose of the precursor, or of a co-reactant with Al or Zn, was found to raise the deposit steeply, to several layers. All four functionals put every checked deposition from a halide, a carbonyl or RuO4 too far uphill, by about half of its enthalpy's mean size, so a lack of growth, or etching, may be false even where they agree. This model missed our pass mark against published processes (70% of each outcome right, and temperatures within 50 K, better than guessing their median and 75% in order). So did an earlier version, whose cases guided its changes. It ran at its own doses, on flat faces, and is fitted to no case, but wasn't built blind to any. Growth counted, self-limited or not, at any temperature that the paper tried, unless one foreign solid stayed favoured. The figures are rev-vdW-DF2's. Its new cases are too few for a pass. Of 6 processes that grew the metal, it grew it in 3, but all of those are just old cases with one more dose. In 6 that grew an oxide or a nitride, it grew no metal, but nothing else either. For 7 precursors, its temperatures of decomposition were a mean 219 K from the published ones (42% of the absolute temperature; +162 K with its sign), or 120 K (23%; +40 K) if their carbon can become graphite, against 85 K for guessing their median. Many of the published ones are only upper bounds, and one is disputed. On the old cases, which are no test of the changes, it grew the metal in 19 of the 24 that did (RPBE in 4, and rev-vdW-DF2 in 2 if every adsorbate crowds every other), and wrongly in 3 of the 11 that didn't. It was off by 78 K (16%; +58 K) in 18 lowest reported temperatures of growth, against 47 K for guessing, and by 267 K (50%; +255 K) in 8 of decomposition, or 126 K (24%; +37 K) with graphite, against 86 K. Temperatures outside 50 to 650 °C count as those ends, and without graphite 9 of the 15 precursors didn't decompose below 650 °C. Most of the processes that grew the metal burn the ligands of Ru, Rh or Ir, and none confirms the model's growth from a chloride, or of a silicide or an aluminide. The model also missed our pass mark on published processes for Co, Cu, Ni, Pt, W and four nitrides, with no silicide or aluminide among them. They were listed beforehand, but the model was then changed after runs on closely related cycles, and a few weren't calculated. In rev-vdW-DF2 it grew the metal in 13 of 15 that did (7 if every adsorbate crowds every other, and 4 in RPBE), though two of those were only a Cu precursor's own decomposition. The count stayed at 13 until more of nitrogen's steps were added, which made it 14, but that came after these results had been seen, so the gain is no test. It grew the metal in just 2 of 12 more that had been set aside as poorer tests. It grew a conducting nitride in 2 of 10 that did, and only from 450 °C. Of 28 that gave an oxide, another nitride or nothing, it wrongly grew the conductor in 11 (4 with that crowding), and nothing in 14. With O₂ or O₃ as the only co-reactant, all 12 processes of Co, Cu, Ni and W really gave oxides, but it gave the metal in 7. It was off by a mean 122 K (23% of the absolute temperature; +89 K with its sign) in 11 lowest reported temperatures of growth, most of all on the nitrides, against 79 K for guessing their median. In 11 temperatures of decomposition, many only bounds and none on Cu or Ni, it was off by 264 K (51%; +264 K), or 135 K (26%; +84 K) with graphite, against 66 K. Those figures count as 650 °C the 2 that didn't grow below that, and the 7 that didn't decompose (1 with graphite)."], "members": [{"member": "Ti(C6H6)2", "note": "No temperature can be given in rev-vdW-DF2, r²SCAN+rVV10, optB88-vdW and RPBE. The precursor's carbon has no sink in the model's main runs, so any that stays shuts the face, and limits the growth by assumption. A lack of deposition by the precursor alone, or a window's upper end, is therefore no sign that it's stable. In the other limit, if its carbon can also become graphite with no barrier, which may be too easy, the precursor alone first goes on depositing at 425 °C in rev-vdW-DF2. Only bare C atoms and chains become graphite, so any other fragments can jam the face, and delay that by over 100 K."}, {"member": "Ti(CH3)2Cp2", "note": "No temperature can be given in rev-vdW-DF2, r²SCAN+rVV10 and RPBE. With shared crowding, 723 K. Any metal from the precursor by itself grows at this compound face's rates, though it would soon cover the face, so such growth may be false. The precursor's carbon has no sink in the model's main runs, so any that stays shuts the face, and limits the growth by assumption. A lack of deposition by the precursor alone, or a window's upper end, is therefore no sign that it's stable. In the other limit, if its carbon can also become graphite with no barrier, which may be too easy, the precursor alone first goes on depositing at 325 °C in rev-vdW-DF2. Only bare C atoms and chains become graphite, so any other fragments can jam the face, and delay that by over 100 K.", "optB88-vdW": 873.0}, {"member": "Ti(N(CH3)2)3Cp", "note": "No temperature can be given in rev-vdW-DF2, r²SCAN+rVV10, optB88-vdW and RPBE. The precursor's carbon has no sink in the model's main runs, so any that stays shuts the face, and limits the growth by assumption. A lack of deposition by the precursor alone, or a window's upper end, is therefore no sign that it's stable. In the other limit, if its carbon can also become graphite with no barrier, which may be too easy, the precursor alone first goes on depositing at 400 °C in rev-vdW-DF2. Only bare C atoms and chains become graphite, so any other fragments can jam the face, and delay that by over 100 K."}, {"member": "Ti(N(CH3)2)4", "note": "No temperature can be given in RPBE. With shared crowding, 498 K. Any metal from the precursor by itself grows at this compound face's rates, though it would soon cover the face, so such growth may be false. The precursor's carbon has no sink in the model's main runs, so any that stays shuts the face, and limits the growth by assumption. A lack of deposition by the precursor alone, or a window's upper end, is therefore no sign that it's stable. In the other limit, if its carbon can also become graphite with no barrier, which may be too easy, the precursor alone first goes on depositing at 200 °C in rev-vdW-DF2. Only bare C atoms and chains become graphite, so any other fragments can jam the face, and delay that by over 100 K.", "rev-vdW-DF2": 548.0, "r²SCAN+rVV10": 598.0, "optB88-vdW": 548.0}, {"member": "TiBr4", "note": "None up to 923 K in rev-vdW-DF2, r²SCAN+rVV10, optB88-vdW and RPBE."}, {"member": "TiCl4", "note": "None up to 923 K in rev-vdW-DF2, r²SCAN+rVV10, optB88-vdW and RPBE."}, {"member": "TiCpCl3", "note": "No temperature can be given in rev-vdW-DF2, r²SCAN+rVV10, optB88-vdW and RPBE. With shared crowding, 848 K. The precursor's carbon has no sink in the model's main runs, so any that stays shuts the face, and limits the growth by assumption. A lack of deposition by the precursor alone, or a window's upper end, is therefore no sign that it's stable. In the other limit, if its carbon can also become graphite with no barrier, which may be too easy, the precursor alone first goes on depositing at 350 °C in rev-vdW-DF2. Only bare C atoms and chains become graphite, so any other fragments can jam the face, and delay that by over 100 K."}, {"member": "TiI4", "note": "None up to 923 K in rev-vdW-DF2, r²SCAN+rVV10, optB88-vdW and RPBE."}]}, {"quantity": "the lowest temperature at which one dose of the precursor by itself leaves a C atom a nm² in broken ligands, in K", "methods_and_checks": ["Our own mean-field simulations of thermal ALD on one face of the film, every 25 °C from 50 to 650 °C, with rate constants from plane-wave DFT: rev-vdW-DF2's structures and vibrations, and each functional's single points. Doses are 10 Pa of the precursor for 2 s and 100 Pa of each co-reactant for 10 s. optB88-vdW is close kin to rev-vdW-DF2, and RPBE has no dispersion, which can give a molecule a false barrier to landing. The model has only the film's own surface and buries free carbon only where a quantity says so, so it can miss the decomposition that ends a real window. It assumes that by-products never return, so that an uphill cycle can run, that a dose of Si or B limits itself, and that just one layer of a compound film can react in a cycle, and mixes freely. It also assumes that H and a co-reactant's own species don't crowd the precursor's, though in DFT's layers they do. Many windows rest on that, so a note gives rev-vdW-DF2's value with shared crowding where it differs. Each cycle has its own list of steps, whose choice can change a carbon-bearing precursor's growth hundreds of times, and decide whether there is any. A full layer can jam, since a step's products need their whole size in it, which can give a false lack of growth. Growth can be very sensitive to those sizes: making one residue 7% smaller cut one cycle's a hundredfold, and giving fragments that differ only in H their own sizes, in place of one, moved some onsets by over 200 K, in several functionals alike. Growth counts as the film's where it's near its composition, the precursor doesn't go on depositing with its residues, and no one foreign solid stays favoured, with over one atom a nm² of its foreign elements on the face, through all the doses (in unlimited growth, the precursor's) of the last cycle, or of most of the last ones where they swing. One usually is after some dose, so a real film may be impure. Growth doesn't count as self-limited where a longer dose of the precursor, or of a co-reactant with Al or Zn, was found to raise the deposit steeply, to several layers. All four functionals put every checked deposition from a halide, a carbonyl or RuO4 too far uphill, by about half of its enthalpy's mean size, so a lack of growth, or etching, may be false even where they agree. This model missed our pass mark against published processes (70% of each outcome right, and temperatures within 50 K, better than guessing their median and 75% in order). So did an earlier version, whose cases guided its changes. It ran at its own doses, on flat faces, and is fitted to no case, but wasn't built blind to any. Growth counted, self-limited or not, at any temperature that the paper tried, unless one foreign solid stayed favoured. The figures are rev-vdW-DF2's. Its new cases are too few for a pass. Of 6 processes that grew the metal, it grew it in 3, but all of those are just old cases with one more dose. In 6 that grew an oxide or a nitride, it grew no metal, but nothing else either. For 7 precursors, its temperatures of decomposition were a mean 219 K from the published ones (42% of the absolute temperature; +162 K with its sign), or 120 K (23%; +40 K) if their carbon can become graphite, against 85 K for guessing their median. Many of the published ones are only upper bounds, and one is disputed. On the old cases, which are no test of the changes, it grew the metal in 19 of the 24 that did (RPBE in 4, and rev-vdW-DF2 in 2 if every adsorbate crowds every other), and wrongly in 3 of the 11 that didn't. It was off by 78 K (16%; +58 K) in 18 lowest reported temperatures of growth, against 47 K for guessing, and by 267 K (50%; +255 K) in 8 of decomposition, or 126 K (24%; +37 K) with graphite, against 86 K. Temperatures outside 50 to 650 °C count as those ends, and without graphite 9 of the 15 precursors didn't decompose below 650 °C. Most of the processes that grew the metal burn the ligands of Ru, Rh or Ir, and none confirms the model's growth from a chloride, or of a silicide or an aluminide. The model also missed our pass mark on published processes for Co, Cu, Ni, Pt, W and four nitrides, with no silicide or aluminide among them. They were listed beforehand, but the model was then changed after runs on closely related cycles, and a few weren't calculated. In rev-vdW-DF2 it grew the metal in 13 of 15 that did (7 if every adsorbate crowds every other, and 4 in RPBE), though two of those were only a Cu precursor's own decomposition. The count stayed at 13 until more of nitrogen's steps were added, which made it 14, but that came after these results had been seen, so the gain is no test. It grew the metal in just 2 of 12 more that had been set aside as poorer tests. It grew a conducting nitride in 2 of 10 that did, and only from 450 °C. Of 28 that gave an oxide, another nitride or nothing, it wrongly grew the conductor in 11 (4 with that crowding), and nothing in 14. With O₂ or O₃ as the only co-reactant, all 12 processes of Co, Cu, Ni and W really gave oxides, but it gave the metal in 7. It was off by a mean 122 K (23% of the absolute temperature; +89 K with its sign) in 11 lowest reported temperatures of growth, most of all on the nitrides, against 79 K for guessing their median. In 11 temperatures of decomposition, many only bounds and none on Cu or Ni, it was off by 264 K (51%; +264 K), or 135 K (26%; +84 K) with graphite, against 66 K. Those figures count as 650 °C the 2 that didn't grow below that, and the 7 that didn't decompose (1 with graphite)."], "members": [{"member": "Ti(C6H6)2", "note": "None up to 923 K in RPBE. Perhaps lower in rev-vdW-DF2, r²SCAN+rVV10 and optB88-vdW. The precursor's carbon has no sink in the model's main runs, so any that stays shuts the face, and limits the growth by assumption. A lack of deposition by the precursor alone, or a window's upper end, is therefore no sign that it's stable. In the other limit, if its carbon can also become graphite with no barrier, which may be too easy, the precursor alone first goes on depositing at 425 °C in rev-vdW-DF2. Only bare C atoms and chains become graphite, so any other fragments can jam the face, and delay that by over 100 K.", "rev-vdW-DF2": 323.0, "r²SCAN+rVV10": 323.0, "optB88-vdW": 323.0}, {"member": "Ti(CH3)2Cp2", "note": "None up to 923 K in RPBE. Perhaps lower in rev-vdW-DF2. With shared crowding, 373 K. Any metal from the precursor by itself grows at this compound face's rates, though it would soon cover the face, so such growth may be false. The precursor's carbon has no sink in the model's main runs, so any that stays shuts the face, and limits the growth by assumption. A lack of deposition by the precursor alone, or a window's upper end, is therefore no sign that it's stable. In the other limit, if its carbon can also become graphite with no barrier, which may be too easy, the precursor alone first goes on depositing at 325 °C in rev-vdW-DF2. Only bare C atoms and chains become graphite, so any other fragments can jam the face, and delay that by over 100 K.", "rev-vdW-DF2": 323.0, "r²SCAN+rVV10": 373.0, "optB88-vdW": 348.0}, {"member": "Ti(N(CH3)2)3Cp", "note": "None up to 923 K in RPBE. Perhaps lower in rev-vdW-DF2, r²SCAN+rVV10 and optB88-vdW. The precursor's carbon has no sink in the model's main runs, so any that stays shuts the face, and limits the growth by assumption. A lack of deposition by the precursor alone, or a window's upper end, is therefore no sign that it's stable. In the other limit, if its carbon can also become graphite with no barrier, which may be too easy, the precursor alone first goes on depositing at 400 °C in rev-vdW-DF2. Only bare C atoms and chains become graphite, so any other fragments can jam the face, and delay that by over 100 K.", "rev-vdW-DF2": 323.0, "r²SCAN+rVV10": 323.0, "optB88-vdW": 323.0}, {"member": "Ti(N(CH3)2)4", "note": "None up to 923 K in RPBE. Perhaps lower in rev-vdW-DF2 and optB88-vdW. With shared crowding, 398 K. Any metal from the precursor by itself grows at this compound face's rates, though it would soon cover the face, so such growth may be false. The precursor's carbon has no sink in the model's main runs, so any that stays shuts the face, and limits the growth by assumption. A lack of deposition by the precursor alone, or a window's upper end, is therefore no sign that it's stable. In the other limit, if its carbon can also become graphite with no barrier, which may be too easy, the precursor alone first goes on depositing at 200 °C in rev-vdW-DF2. Only bare C atoms and chains become graphite, so any other fragments can jam the face, and delay that by over 100 K.", "rev-vdW-DF2": 323.0, "r²SCAN+rVV10": 398.0, "optB88-vdW": 323.0}, {"member": "TiCpCl3", "note": "With shared crowding, 448 K. The precursor's carbon has no sink in the model's main runs, so any that stays shuts the face, and limits the growth by assumption. A lack of deposition by the precursor alone, or a window's upper end, is therefore no sign that it's stable. In the other limit, if its carbon can also become graphite with no barrier, which may be too easy, the precursor alone first goes on depositing at 350 °C in rev-vdW-DF2. Only bare C atoms and chains become graphite, so any other fragments can jam the face, and delay that by over 100 K.", "rev-vdW-DF2": 473.0, "r²SCAN+rVV10": 448.0, "optB88-vdW": 473.0, "RPBE": 748.0}], "agreement": {"margin": 25.0, "all methods but RPBE": {"on_each_member's_sign": {"agree": 5, "disagree": 0}, "on_each_pair's_order": {"agree": 4, "disagree": 0, "too_close_to_tell": 6}}, "all methods": {"on_each_member's_sign": {"agree": 5, "disagree": 0}, "on_each_pair's_order": {"agree": 4, "disagree": 0, "too_close_to_tell": 6}}, "r²SCAN+rVV10 against rev-vdW-DF2": {"on_each_member's_sign": {"agree": 5, "disagree": 0}, "on_each_pair's_order": {"agree": 4, "disagree": 0, "too_close_to_tell": 6}, "mean_difference": 20.0, "mean_absolute_difference_as_percent_of_the_mean_size": 8.5, "mean_absolute_difference_in_changes_between_members_as_percent_of_their_mean_size": 83.3}, "optB88-vdW against rev-vdW-DF2": {"on_each_member's_sign": {"agree": 5, "disagree": 0}, "on_each_pair's_order": {"agree": 4, "disagree": 0, "too_close_to_tell": 6}, "mean_difference": 5.0, "mean_absolute_difference_as_percent_of_the_mean_size": 1.4, "mean_absolute_difference_in_changes_between_members_as_percent_of_their_mean_size": 16.7}}}, {"quantity": "the lowest temperature at which the precursor by itself goes on depositing if its carbon can also become graphite with no barrier, in K", "methods_and_checks": ["Our own mean-field simulations of thermal ALD on one face of the film, every 25 °C from 50 to 650 °C, with rate constants from plane-wave DFT: rev-vdW-DF2's structures and vibrations, and each functional's single points. Doses are 10 Pa of the precursor for 2 s and 100 Pa of each co-reactant for 10 s. optB88-vdW is close kin to rev-vdW-DF2, and RPBE has no dispersion, which can give a molecule a false barrier to landing. The model has only the film's own surface and buries free carbon only where a quantity says so, so it can miss the decomposition that ends a real window. It assumes that by-products never return, so that an uphill cycle can run, that a dose of Si or B limits itself, and that just one layer of a compound film can react in a cycle, and mixes freely. It also assumes that H and a co-reactant's own species don't crowd the precursor's, though in DFT's layers they do. Many windows rest on that, so a note gives rev-vdW-DF2's value with shared crowding where it differs. Each cycle has its own list of steps, whose choice can change a carbon-bearing precursor's growth hundreds of times, and decide whether there is any. A full layer can jam, since a step's products need their whole size in it, which can give a false lack of growth. Growth can be very sensitive to those sizes: making one residue 7% smaller cut one cycle's a hundredfold, and giving fragments that differ only in H their own sizes, in place of one, moved some onsets by over 200 K, in several functionals alike. Growth counts as the film's where it's near its composition, the precursor doesn't go on depositing with its residues, and no one foreign solid stays favoured, with over one atom a nm² of its foreign elements on the face, through all the doses (in unlimited growth, the precursor's) of the last cycle, or of most of the last ones where they swing. One usually is after some dose, so a real film may be impure. Growth doesn't count as self-limited where a longer dose of the precursor, or of a co-reactant with Al or Zn, was found to raise the deposit steeply, to several layers. All four functionals put every checked deposition from a halide, a carbonyl or RuO4 too far uphill, by about half of its enthalpy's mean size, so a lack of growth, or etching, may be false even where they agree. This model missed our pass mark against published processes (70% of each outcome right, and temperatures within 50 K, better than guessing their median and 75% in order). So did an earlier version, whose cases guided its changes. It ran at its own doses, on flat faces, and is fitted to no case, but wasn't built blind to any. Growth counted, self-limited or not, at any temperature that the paper tried, unless one foreign solid stayed favoured. The figures are rev-vdW-DF2's. Its new cases are too few for a pass. Of 6 processes that grew the metal, it grew it in 3, but all of those are just old cases with one more dose. In 6 that grew an oxide or a nitride, it grew no metal, but nothing else either. For 7 precursors, its temperatures of decomposition were a mean 219 K from the published ones (42% of the absolute temperature; +162 K with its sign), or 120 K (23%; +40 K) if their carbon can become graphite, against 85 K for guessing their median. Many of the published ones are only upper bounds, and one is disputed. On the old cases, which are no test of the changes, it grew the metal in 19 of the 24 that did (RPBE in 4, and rev-vdW-DF2 in 2 if every adsorbate crowds every other), and wrongly in 3 of the 11 that didn't. It was off by 78 K (16%; +58 K) in 18 lowest reported temperatures of growth, against 47 K for guessing, and by 267 K (50%; +255 K) in 8 of decomposition, or 126 K (24%; +37 K) with graphite, against 86 K. Temperatures outside 50 to 650 °C count as those ends, and without graphite 9 of the 15 precursors didn't decompose below 650 °C. Most of the processes that grew the metal burn the ligands of Ru, Rh or Ir, and none confirms the model's growth from a chloride, or of a silicide or an aluminide. The model also missed our pass mark on published processes for Co, Cu, Ni, Pt, W and four nitrides, with no silicide or aluminide among them. They were listed beforehand, but the model was then changed after runs on closely related cycles, and a few weren't calculated. In rev-vdW-DF2 it grew the metal in 13 of 15 that did (7 if every adsorbate crowds every other, and 4 in RPBE), though two of those were only a Cu precursor's own decomposition. The count stayed at 13 until more of nitrogen's steps were added, which made it 14, but that came after these results had been seen, so the gain is no test. It grew the metal in just 2 of 12 more that had been set aside as poorer tests. It grew a conducting nitride in 2 of 10 that did, and only from 450 °C. Of 28 that gave an oxide, another nitride or nothing, it wrongly grew the conductor in 11 (4 with that crowding), and nothing in 14. With O₂ or O₃ as the only co-reactant, all 12 processes of Co, Cu, Ni and W really gave oxides, but it gave the metal in 7. It was off by a mean 122 K (23% of the absolute temperature; +89 K with its sign) in 11 lowest reported temperatures of growth, most of all on the nitrides, against 79 K for guessing their median. In 11 temperatures of decomposition, many only bounds and none on Cu or Ni, it was off by 264 K (51%; +264 K), or 135 K (26%; +84 K) with graphite, against 66 K. Those figures count as 650 °C the 2 that didn't grow below that, and the 7 that didn't decompose (1 with graphite)."], "members": [{"member": "Ti(C6H6)2", "note": "No temperature can be given in RPBE. The precursor's carbon has no sink in the model's main runs, so any that stays shuts the face, and limits the growth by assumption. A lack of deposition by the precursor alone, or a window's upper end, is therefore no sign that it's stable. In the other limit, if its carbon can also become graphite with no barrier, which may be too easy, the precursor alone first goes on depositing at 425 °C in rev-vdW-DF2. Only bare C atoms and chains become graphite, so any other fragments can jam the face, and delay that by over 100 K.", "rev-vdW-DF2": 698.0, "r²SCAN+rVV10": 698.0, "optB88-vdW": 648.0}, {"member": "Ti(CH3)2Cp2", "note": "No temperature can be given in RPBE. Any metal from the precursor by itself grows at this compound face's rates, though it would soon cover the face, so such growth may be false. The precursor's carbon has no sink in the model's main runs, so any that stays shuts the face, and limits the growth by assumption. A lack of deposition by the precursor alone, or a window's upper end, is therefore no sign that it's stable. In the other limit, if its carbon can also become graphite with no barrier, which may be too easy, the precursor alone first goes on depositing at 325 °C in rev-vdW-DF2. Only bare C atoms and chains become graphite, so any other fragments can jam the face, and delay that by over 100 K.", "rev-vdW-DF2": 598.0, "r²SCAN+rVV10": 623.0, "optB88-vdW": 598.0}, {"member": "Ti(N(CH3)2)3Cp", "note": "No temperature can be given in RPBE. With shared crowding, 648 K. The precursor's carbon has no sink in the model's main runs, so any that stays shuts the face, and limits the growth by assumption. A lack of deposition by the precursor alone, or a window's upper end, is therefore no sign that it's stable. In the other limit, if its carbon can also become graphite with no barrier, which may be too easy, the precursor alone first goes on depositing at 400 °C in rev-vdW-DF2. Only bare C atoms and chains become graphite, so any other fragments can jam the face, and delay that by over 100 K.", "rev-vdW-DF2": 673.0, "r²SCAN+rVV10": 873.0, "optB88-vdW": 548.0}, {"member": "Ti(N(CH3)2)4", "note": "No temperature can be given in RPBE. With shared crowding, 498 K. Any metal from the precursor by itself grows at this compound face's rates, though it would soon cover the face, so such growth may be false. The precursor's carbon has no sink in the model's main runs, so any that stays shuts the face, and limits the growth by assumption. A lack of deposition by the precursor alone, or a window's upper end, is therefore no sign that it's stable. In the other limit, if its carbon can also become graphite with no barrier, which may be too easy, the precursor alone first goes on depositing at 200 °C in rev-vdW-DF2. Only bare C atoms and chains become graphite, so any other fragments can jam the face, and delay that by over 100 K.", "rev-vdW-DF2": 473.0, "r²SCAN+rVV10": 523.0, "optB88-vdW": 498.0}, {"member": "TiCpCl3", "note": "The precursor's carbon has no sink in the model's main runs, so any that stays shuts the face, and limits the growth by assumption. A lack of deposition by the precursor alone, or a window's upper end, is therefore no sign that it's stable. In the other limit, if its carbon can also become graphite with no barrier, which may be too easy, the precursor alone first goes on depositing at 350 °C in rev-vdW-DF2. Only bare C atoms and chains become graphite, so any other fragments can jam the face, and delay that by over 100 K.", "rev-vdW-DF2": 623.0, "r²SCAN+rVV10": 648.0, "optB88-vdW": 623.0, "RPBE": 773.0}], "agreement": {"margin": 25.0, "all methods but RPBE": {"on_each_member's_sign": {"agree": 5, "disagree": 0}, "on_each_pair's_order": {"agree": 5, "disagree": 3, "too_close_to_tell": 2}}, "all methods": {"on_each_member's_sign": {"agree": 5, "disagree": 0}, "on_each_pair's_order": {"agree": 5, "disagree": 3, "too_close_to_tell": 2}}, "r²SCAN+rVV10 against rev-vdW-DF2": {"on_each_member's_sign": {"agree": 5, "disagree": 0}, "on_each_pair's_order": {"agree": 8, "disagree": 0, "too_close_to_tell": 2}, "mean_difference": 60.0, "mean_absolute_difference_as_percent_of_the_mean_size": 9.8, "mean_absolute_difference_in_changes_between_members_as_percent_of_their_mean_size": 81.0}, "optB88-vdW against rev-vdW-DF2": {"on_each_member's_sign": {"agree": 5, "disagree": 0}, "on_each_pair's_order": {"agree": 5, "disagree": 2, "too_close_to_tell": 3}, "mean_difference": -30.0, "mean_absolute_difference_as_percent_of_the_mean_size": 6.5, "mean_absolute_difference_in_changes_between_members_as_percent_of_their_mean_size": 66.7}}}, {"quantity": "the width of the film's window of self-limited growth up to 400 °C, in K (25 for each temperature in it)", "methods_and_checks": ["Our own mean-field simulations of thermal ALD on one face of the film, every 25 °C from 50 to 650 °C, with rate constants from plane-wave DFT: rev-vdW-DF2's structures and vibrations, and each functional's single points. Doses are 10 Pa of the precursor for 2 s and 100 Pa of each co-reactant for 10 s. optB88-vdW is close kin to rev-vdW-DF2, and RPBE has no dispersion, which can give a molecule a false barrier to landing. The model has only the film's own surface and buries free carbon only where a quantity says so, so it can miss the decomposition that ends a real window. It assumes that by-products never return, so that an uphill cycle can run, that a dose of Si or B limits itself, and that just one layer of a compound film can react in a cycle, and mixes freely. It also assumes that H and a co-reactant's own species don't crowd the precursor's, though in DFT's layers they do. Many windows rest on that, so a note gives rev-vdW-DF2's value with shared crowding where it differs. Each cycle has its own list of steps, whose choice can change a carbon-bearing precursor's growth hundreds of times, and decide whether there is any. A full layer can jam, since a step's products need their whole size in it, which can give a false lack of growth. Growth can be very sensitive to those sizes: making one residue 7% smaller cut one cycle's a hundredfold, and giving fragments that differ only in H their own sizes, in place of one, moved some onsets by over 200 K, in several functionals alike. Growth counts as the film's where it's near its composition, the precursor doesn't go on depositing with its residues, and no one foreign solid stays favoured, with over one atom a nm² of its foreign elements on the face, through all the doses (in unlimited growth, the precursor's) of the last cycle, or of most of the last ones where they swing. One usually is after some dose, so a real film may be impure. Growth doesn't count as self-limited where a longer dose of the precursor, or of a co-reactant with Al or Zn, was found to raise the deposit steeply, to several layers. All four functionals put every checked deposition from a halide, a carbonyl or RuO4 too far uphill, by about half of its enthalpy's mean size, so a lack of growth, or etching, may be false even where they agree. This model missed our pass mark against published processes (70% of each outcome right, and temperatures within 50 K, better than guessing their median and 75% in order). So did an earlier version, whose cases guided its changes. It ran at its own doses, on flat faces, and is fitted to no case, but wasn't built blind to any. Growth counted, self-limited or not, at any temperature that the paper tried, unless one foreign solid stayed favoured. The figures are rev-vdW-DF2's. Its new cases are too few for a pass. Of 6 processes that grew the metal, it grew it in 3, but all of those are just old cases with one more dose. In 6 that grew an oxide or a nitride, it grew no metal, but nothing else either. For 7 precursors, its temperatures of decomposition were a mean 219 K from the published ones (42% of the absolute temperature; +162 K with its sign), or 120 K (23%; +40 K) if their carbon can become graphite, against 85 K for guessing their median. Many of the published ones are only upper bounds, and one is disputed. On the old cases, which are no test of the changes, it grew the metal in 19 of the 24 that did (RPBE in 4, and rev-vdW-DF2 in 2 if every adsorbate crowds every other), and wrongly in 3 of the 11 that didn't. It was off by 78 K (16%; +58 K) in 18 lowest reported temperatures of growth, against 47 K for guessing, and by 267 K (50%; +255 K) in 8 of decomposition, or 126 K (24%; +37 K) with graphite, against 86 K. Temperatures outside 50 to 650 °C count as those ends, and without graphite 9 of the 15 precursors didn't decompose below 650 °C. Most of the processes that grew the metal burn the ligands of Ru, Rh or Ir, and none confirms the model's growth from a chloride, or of a silicide or an aluminide. The model also missed our pass mark on published processes for Co, Cu, Ni, Pt, W and four nitrides, with no silicide or aluminide among them. They were listed beforehand, but the model was then changed after runs on closely related cycles, and a few weren't calculated. In rev-vdW-DF2 it grew the metal in 13 of 15 that did (7 if every adsorbate crowds every other, and 4 in RPBE), though two of those were only a Cu precursor's own decomposition. The count stayed at 13 until more of nitrogen's steps were added, which made it 14, but that came after these results had been seen, so the gain is no test. It grew the metal in just 2 of 12 more that had been set aside as poorer tests. It grew a conducting nitride in 2 of 10 that did, and only from 450 °C. Of 28 that gave an oxide, another nitride or nothing, it wrongly grew the conductor in 11 (4 with that crowding), and nothing in 14. With O₂ or O₃ as the only co-reactant, all 12 processes of Co, Cu, Ni and W really gave oxides, but it gave the metal in 7. It was off by a mean 122 K (23% of the absolute temperature; +89 K with its sign) in 11 lowest reported temperatures of growth, most of all on the nitrides, against 79 K for guessing their median. In 11 temperatures of decomposition, many only bounds and none on Cu or Ni, it was off by 264 K (51%; +264 K), or 135 K (26%; +84 K) with graphite, against 66 K. Those figures count as 650 °C the 2 that didn't grow below that, and the 7 that didn't decompose (1 with graphite)."], "members": [{"member": "Ti(C6H6)2", "note": "The precursor's carbon has no sink in the model's main runs, so any that stays shuts the face, and limits the growth by assumption. A lack of deposition by the precursor alone, or a window's upper end, is therefore no sign that it's stable. In the other limit, if its carbon can also become graphite with no barrier, which may be too easy, the precursor alone first goes on depositing at 425 °C in rev-vdW-DF2. Only bare C atoms and chains become graphite, so any other fragments can jam the face, and delay that by over 100 K.", "rev-vdW-DF2": 0.0, "r²SCAN+rVV10": 0.0, "optB88-vdW": 0.0, "RPBE": 0.0}, {"member": "Ti(CH3)2Cp2", "note": "Any metal from the precursor by itself grows at this compound face's rates, though it would soon cover the face, so such growth may be false. The precursor's carbon has no sink in the model's main runs, so any that stays shuts the face, and limits the growth by assumption. A lack of deposition by the precursor alone, or a window's upper end, is therefore no sign that it's stable. In the other limit, if its carbon can also become graphite with no barrier, which may be too easy, the precursor alone first goes on depositing at 325 °C in rev-vdW-DF2. Only bare C atoms and chains become graphite, so any other fragments can jam the face, and delay that by over 100 K.", "rev-vdW-DF2": 0.0, "r²SCAN+rVV10": 0.0, "optB88-vdW": 0.0, "RPBE": 0.0}, {"member": "Ti(N(CH3)2)3Cp", "note": "The precursor's carbon has no sink in the model's main runs, so any that stays shuts the face, and limits the growth by assumption. A lack of deposition by the precursor alone, or a window's upper end, is therefore no sign that it's stable. In the other limit, if its carbon can also become graphite with no barrier, which may be too easy, the precursor alone first goes on depositing at 400 °C in rev-vdW-DF2. Only bare C atoms and chains become graphite, so any other fragments can jam the face, and delay that by over 100 K.", "rev-vdW-DF2": 0.0, "r²SCAN+rVV10": 0.0, "optB88-vdW": 0.0, "RPBE": 0.0}, {"member": "Ti(N(CH3)2)4", "note": "Any metal from the precursor by itself grows at this compound face's rates, though it would soon cover the face, so such growth may be false. The precursor's carbon has no sink in the model's main runs, so any that stays shuts the face, and limits the growth by assumption. A lack of deposition by the precursor alone, or a window's upper end, is therefore no sign that it's stable. In the other limit, if its carbon can also become graphite with no barrier, which may be too easy, the precursor alone first goes on depositing at 200 °C in rev-vdW-DF2. Only bare C atoms and chains become graphite, so any other fragments can jam the face, and delay that by over 100 K.", "rev-vdW-DF2": 0.0, "r²SCAN+rVV10": 0.0, "optB88-vdW": 0.0, "RPBE": 0.0}, {"member": "TiBr4", "rev-vdW-DF2": 0.0, "r²SCAN+rVV10": 0.0, "optB88-vdW": 0.0, "RPBE": 0.0}, {"member": "TiCl4", "rev-vdW-DF2": 0.0, "r²SCAN+rVV10": 0.0, "optB88-vdW": 0.0, "RPBE": 0.0}, {"member": "TiCpCl3", "note": "The precursor's carbon has no sink in the model's main runs, so any that stays shuts the face, and limits the growth by assumption. A lack of deposition by the precursor alone, or a window's upper end, is therefore no sign that it's stable. In the other limit, if its carbon can also become graphite with no barrier, which may be too easy, the precursor alone first goes on depositing at 350 °C in rev-vdW-DF2. Only bare C atoms and chains become graphite, so any other fragments can jam the face, and delay that by over 100 K. ", "rev-vdW-DF2": 0.0, "r²SCAN+rVV10": 0.0, "optB88-vdW": 0.0, "RPBE": 0.0}, {"member": "TiI4", "rev-vdW-DF2": 0.0, "r²SCAN+rVV10": 0.0, "optB88-vdW": 0.0, "RPBE": 0.0}], "agreement": {"margin": 25.0, "all methods but RPBE": {"on_each_member's_sign": {"agree": 0, "disagree": 0, "too_close_to_tell": 8}, "on_each_pair's_order": {"agree": 0, "disagree": 0, "too_close_to_tell": 28}}, "all methods": {"on_each_member's_sign": {"agree": 0, "disagree": 0, "too_close_to_tell": 8}, "on_each_pair's_order": {"agree": 0, "disagree": 0, "too_close_to_tell": 28}}, "r²SCAN+rVV10 against rev-vdW-DF2": {"on_each_member's_sign": {"agree": 0, "disagree": 0, "too_close_to_tell": 8}, "on_each_pair's_order": {"agree": 0, "disagree": 0, "too_close_to_tell": 28}, "mean_difference": 0.0, "mean_absolute_difference_as_percent_of_the_mean_size": null, "mean_absolute_difference_in_changes_between_members_as_percent_of_their_mean_size": null}, "optB88-vdW against rev-vdW-DF2": {"on_each_member's_sign": {"agree": 0, "disagree": 0, "too_close_to_tell": 8}, "on_each_pair's_order": {"agree": 0, "disagree": 0, "too_close_to_tell": 28}, "mean_difference": 0.0, "mean_absolute_difference_as_percent_of_the_mean_size": null, "mean_absolute_difference_in_changes_between_members_as_percent_of_their_mean_size": null}, "RPBE against rev-vdW-DF2": {"on_each_member's_sign": {"agree": 0, "disagree": 0, "too_close_to_tell": 8}, "on_each_pair's_order": {"agree": 0, "disagree": 0, "too_close_to_tell": 28}, "mean_difference": 0.0, "mean_absolute_difference_as_percent_of_the_mean_size": null, "mean_absolute_difference_in_changes_between_members_as_percent_of_their_mean_size": null}}}]}